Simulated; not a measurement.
{"material": "Pnma SrCaSi(001) on P4/nmm PbClF(001)", "family": "junctions of semiconductors and insulators", "design": {"substrate": "PbClF", "film": "SrCaSi", "fit": 1}, "method": "One abrupt interface between two stoichiometric slabs in vacuum, at 0 K, with the film strained to the substrate. Indices are on the axes of each space group's standard setting. Each crystal was relaxed beforehand in r²SCAN+rVV10 in VASP. The learned potential PET-MAD ranked its faces and endings, and with D3 chose the arrangement, and but for magnetic metals and some other magnets set the film's thinning and inner displacements and each slab's far face, which DFT holds as they are. r²SCAN+rVV10 in our DFT code (PAW, 480 eV, dipole correction) relaxed up to 6 Å on each side of the interface, and the same atoms of each slab alone, for up to three pairs of endings. The values are those of the pair with the highest work of separation less the cost of its two cuts, which is the potential's less what the bare slabs gain in DFT. Band edges are those of the unstrained bulk crystals in HSE06, plus any spin–orbit shift, lined up by the atoms' potentials in each slab's middle, and followed to the interface along any field there. The spin–orbit shifts of PbClF are HSE06's own, on that build. They're how far the whole zone's edges move, against the mean potential, when the coupling is turned on. The spin–orbit shifts of SrCaSi are from r²SCAN in VASP.", "check_against_measurements": {"summary": "The valence offsets were compared with published measurements on 103 pairs, whatever face was measured, and the conduction offsets on 40, many of them derived from measured gaps. They were 0.91 and 0.93 eV off (root mean square). Half of the valence offsets were within 0.38 eV, but 19 missed by over 1 eV, and the worst by 3.9 eV. Sorted afterwards, those with a face that is said to be made neutral by a partly filled plane, or with a warning of a field, did no better than predicting no change, and those with a gap of over 6 eV were about 1.2 eV off. The work and the dipole are unchecked. About a fifth of the library was added after this comparison: most of its magnets, ordered alloys and semimetals, every crystal of over 24 atoms, and those with Pr, Nd or a noble gas.", "properties": {"valence offset": {"bar": "missed, with a mean error in a change of 0.92 eV, against a bar of 0.35 and 1.76 for predicting no change", "least_change_taken_as_resolved": "0.95 eV"}, "conduction offset": {"bar": "missed, with a mean error in a change of 0.70 eV, against a bar of 0.35 and 1.42 for predicting no change", "least_change_taken_as_resolved": "0.95 eV"}}}, "warnings": ["Nothing tests how far the two crystals would react in time, or whether this interface could be grown. Other faces, endings or oxygen contents can give very different values."], "caution": "Some of these results are doubtful; see the notes after them.", "substrate": {"formula": "PbClF", "space_group": "P4/nmm", "lattice_lengths_A": [4.088, 4.088, 7.194], "face": "(001)", "cells_in_the_ending": 1, "outer_planes_before_relaxing": "Cl, Pb at 1.0 Å, F₂ at 2.5 Å", "on_the_relaxed_bare_face": "each element's outermost atom lies at a depth of 0.0 Å for Cl, 1.1 Å for Pb and 2.6 Å for F", "hse06_gap_eV": 4.19, "r2scan_rvv10_gap_without_spin_orbit_coupling_eV": 3.88, "spin_orbit_coupling_included": true, "bare_ionisation_energy_eV": 8.15, "bare_electron_affinity_eV": 3.96}, "film": {"formula": "SrCaSi", "space_group": "Pnma", "lattice_lengths_A": [8.066, 4.911, 9.105], "face": "(001)", "cells_in_the_ending": 1, "outer_planes_before_relaxing": "Sr, CaSi at 0.8 Å, CaSi at 2.5 Å", "on_the_relaxed_bare_face": "each element's outermost atom lies at a depth of 0.0 Å for Sr, 0.8 Å for Si and 0.9 Å for Ca", "note": "The lattice lengths are the unstrained crystal's, and the bare levels the strained film's.", "hse06_gap_eV": 0.83, "r2scan_rvv10_gap_without_spin_orbit_coupling_eV": 0.67, "spin_orbit_coupling_included": true, "bare_ionisation_energy_eV": 2.66, "bare_electron_affinity_eV": 1.83}, "fit": "3 cells of SrCaSi(001) on 7 of PbClF(001), with [1-10] along [120], in 117.0 Å² and 216 atoms; the film is strained by +1.7% and −3.2% in the plane and +0.7% along its normal", "values": {"valence_offset_eV": 3.38, "conduction_offset_eV": 0.02, "work_of_separation_J_per_m2": 0.85, "shortest_distance_across_A": 2.61, "interface_dipole_eV": -2.11, "alignment": "between types I and II, as the two conduction edges are nearly level"}, "standard_errors": {}, "definitions": {"valence_offset_eV": "The film's valence edge less the substrate's.", "conduction_offset_eV": "The film's conduction edge less the substrate's.", "work_of_separation_J_per_m2": "The energy to part the interface into two relaxed slabs, with the film still strained.", "shortest_distance_across_A": "The shortest distance between an atom of the substrate and one of the film.", "interface_dipole_eV": "How far joining raises the film's levels against the substrate's, from where a common vacuum level puts them."}, "search": ["the learned potential PET-MAD, with D3's dispersion, relaxed 32 placings, and has a work of separation of 0.96 J/m² for this one", "PbClF ends, before relaxing and in one cell of its face, in Cl, Pb at 1.0 Å, F₂ at 2.5 Å", "SrCaSi ends, before relaxing and in one cell of its face, in Sr, CaSi at 0.8 Å, CaSi at 2.5 Å"], "other_endings": [], "bonding": "shortest distance across 2.61 Å (Ca–Cl, the film's atom first); contacts within 1.17 times their covalent radii and 0.7 Å of both atoms' shortest: Ca–Cl 2.6 per nm² at 2.61–2.75 Å, Si–Pb 0.9 per nm² at 2.69 Å, Sr–Cl 6.8 per nm² at 2.84–3.29 Å", "structure": {"cell_A": [[4.088, 8.175, 0.0], [-12.263, 4.088, 0.0], [0.0, 0.0, 57.6]], "symbols": "Cl Pb F F Pb Cl Cl Pb F F Pb Cl Cl Pb F F Pb Cl Cl Pb F F Pb Cl Cl Pb F F Pb Cl Cl Pb F F Pb Cl Cl Pb F F Pb Cl Cl Pb F F Pb Cl Cl Pb F F Pb Cl Cl Pb F F Pb Cl Cl Pb F F Pb Cl Cl Pb F F Pb Cl Cl Pb F F Pb Cl Cl Pb F F Pb Cl Cl Pb F F Pb Cl Cl Pb F F Pb Cl Cl Pb F F Pb Cl Cl Pb F F Pb Cl Cl Pb F F Pb Cl Cl Pb F F Pb Cl Cl Pb F F Pb Cl Sr Si Ca Ca Si Sr Sr Si Ca Ca Si Sr Sr Si Ca Ca Si Sr Sr Si Ca Ca Si Sr Sr Si Ca Ca Si Sr Sr Si Ca Ca Si Sr Sr Si Ca Ca Si Sr Sr Si Ca Ca Si Sr Sr Si Ca Ca Si Sr Sr Si Ca Ca Si Sr Sr Si Ca Ca Si Sr Sr Si Ca Ca Si Sr Sr Si Ca Ca Si Sr Sr Si Ca Ca Si Sr Sr Si Ca Ca Si Sr", "substrate_atoms": 126, "positions_from_the_learned_potential_A": [[-6.13, 4.09, 6.83], [-8.18, 6.12, 7.91], [-8.17, 4.09, 9.41], [-6.13, 6.14, 9.41], [-6.13, 4.09, 10.89], [-8.18, 6.13, 11.96], [-6.13, 4.09, 14.1], [-8.18, 6.13, 15.14], [-8.18, 4.09, 16.63], [-6.13, 6.13, 16.63], [-6.13, 4.09, 18.11], [-8.18, 6.13, 19.15], [-6.13, 4.09, 21.29], [-8.22, 6.12, 22.39], [-8.01, 4.13, 23.82], [-6.15, 6.14, 23.96], [-6.35, 4.2, 25.43], [-7.1, 7.94, 28.0], [-6.13, 8.18, 6.83], [-8.18, 10.21, 7.91], [-8.17, 8.18, 9.41], [-6.13, 10.22, 9.41], [-6.13, 8.18, 10.89], [-8.18, 10.22, 11.96], [-6.13, 8.18, 14.1], [-8.18, 10.22, 15.14], [-8.18, 8.18, 16.63], [-6.13, 10.22, 16.63], [-6.13, 8.18, 18.11], [-8.18, 10.22, 19.15], [-6.13, 8.18, 21.29], [-8.16, 10.22, 22.34], [-8.19, 8.17, 23.98], [-6.14, 10.13, 23.72], [-6.06, 8.27, 25.1], [-8.13, 11.25, 27.68], [-2.04, 4.09, 6.83], [-4.09, 6.12, 7.91], [-4.09, 4.09, 9.41], [-2.04, 6.14, 9.41], [-2.04, 4.09, 10.89], [-4.09, 6.13, 11.96], [-2.04, 4.09, 14.1], [-4.09, 6.13, 15.14], [-4.09, 4.09, 16.63], [-2.04, 6.13, 16.63], [-2.04, 4.09, 18.11], [-4.09, 6.13, 19.15], [-2.04, 4.09, 21.29], [-4.12, 6.1, 22.19], [-4.08, 4.11, 23.75], [-2.06, 6.23, 23.81], [-2.04, 4.14, 25.06], [-4.07, 6.2, 26.67], [-2.04, 8.18, 6.83], [-4.09, 10.21, 7.91], [-4.09, 8.18, 9.41], [-6.13, 2.05, 9.41], [-2.04, 8.18, 10.89], [-4.09, 10.22, 11.96], [-2.04, 8.18, 14.1], [-4.09, 10.22, 15.14], [-4.09, 8.18, 16.63], [-2.04, 10.22, 16.63], [-2.04, 8.18, 18.11], [-4.09, 10.22, 19.15], [-2.04, 8.18, 21.29], [-4.11, 10.32, 22.37], [-4.05, 8.14, 23.85], [-2.01, 10.14, 23.86], [-2.06, 8.14, 25.23], [-4.2, 10.25, 26.35], [-10.21, 4.09, 6.83], [-0.01, 2.04, 7.91], [0.0, 0.01, 9.41], [-10.22, 6.14, 9.41], [-10.22, 4.09, 10.89], [-0.0, 2.04, 11.96], [-10.22, 4.09, 14.1], [-0.0, 2.04, 15.14], [0.0, 0.0, 16.63], [-10.22, 6.13, 16.63], [-10.22, 4.09, 18.11], [-0.0, 2.04, 19.15], [-10.22, 4.09, 21.29], [0.08, 1.99, 22.37], [3.94, 8.13, 23.77], [-10.19, 6.28, 23.82], [-8.68, 5.44, 27.43], [-0.03, 2.12, 26.16], [-10.21, 8.18, 6.83], [-0.01, 6.12, 7.91], [0.0, 4.09, 9.41], [2.05, 6.14, 9.41], [2.04, 4.09, 10.89], [-0.0, 6.13, 11.96], [2.04, 4.09, 14.1], [-0.0, 6.13, 15.14], [-0.0, 4.09, 16.63], [2.04, 6.13, 16.63], [2.04, 4.09, 18.11], [-0.0, 6.13, 19.15], [2.04, 4.09, 21.29], [0.07, 6.11, 22.24], [-0.02, 4.12, 23.79], [2.05, 6.15, 23.9], [-10.23, 7.87, 25.49], [-0.25, 6.08, 26.53], [2.05, 8.18, 6.83], [-4.09, 2.04, 7.91], [0.0, 8.18, 9.41], [-2.04, 2.05, 9.41], [2.04, 8.18, 10.89], [-4.09, 2.04, 11.96], [2.04, 8.18, 14.1], [-4.09, 2.04, 15.14], [-0.0, 8.18, 16.63], [-2.04, 2.04, 16.63], [2.04, 8.18, 18.11], [-4.09, 2.04, 19.15], [2.04, 8.18, 21.29], [-4.16, 2.06, 22.3], [0.02, 8.18, 23.94], [-2.12, 1.98, 23.87], [2.13, 8.1, 25.14], [-2.78, 2.9, 27.82], [-6.91, 11.65, 50.77], [-7.02, 8.71, 49.93], [-6.8, 3.1, 49.92], [-9.09, 10.33, 48.46], [-8.97, 4.69, 48.3], [-5.36, 9.7, 47.52], [-6.07, 3.55, 46.24], [-8.24, 10.82, 45.56], [-9.73, 4.22, 45.26], [-6.3, 9.13, 43.91], [-3.69, 10.71, 43.61], [2.35, 5.74, 42.94], [-10.59, 3.69, 41.65], [-7.1, 8.67, 40.98], [-6.97, 3.0, 40.68], [-9.05, 10.36, 39.32], [-8.92, 4.69, 39.03], [-5.42, 9.66, 38.36], [-6.11, 3.53, 37.07], [-8.24, 10.82, 36.39], [-9.73, 4.22, 36.1], [-6.3, 9.13, 34.74], [-3.69, 10.71, 34.45], [2.32, 5.72, 33.68], [-10.72, 3.66, 32.41], [-7.06, 8.68, 31.85], [-6.97, 2.95, 31.52], [-9.18, 10.21, 29.93], [-8.96, 4.7, 29.95], [-5.16, 9.84, 29.01], [-1.46, 3.48, 50.77], [-1.57, 0.53, 49.93], [-9.53, 7.19, 49.92], [-3.64, 2.15, 48.46], [0.57, 4.69, 48.3], [0.09, 1.53, 47.52], [-8.79, 7.64, 46.24], [-2.79, 2.65, 45.56], [-0.19, 4.22, 45.26], [-0.85, 0.96, 43.91], [-10.51, 6.62, 43.61], [-4.46, 1.65, 42.94], [-1.06, 3.69, 41.65], [2.44, 8.67, 40.98], [-9.7, 7.09, 40.68], [-3.6, 2.18, 39.32], [0.62, 4.69, 39.03], [0.03, 1.48, 38.36], [-8.83, 7.62, 37.07], [-2.79, 2.65, 36.39], [-0.19, 4.22, 36.1], [-0.85, 0.96, 34.74], [-10.51, 6.62, 34.45], [-4.49, 1.62, 33.74], [-1.14, 3.65, 32.44], [2.47, 8.66, 31.76], [-9.69, 7.12, 31.51], [-3.87, 2.12, 30.09], [0.6, 4.61, 30.16], [0.09, 1.68, 29.01], [-4.18, 7.57, 50.77], [-4.3, 4.62, 49.93], [0.01, 7.19, 49.92], [-6.37, 6.24, 48.46], [-2.15, 8.77, 48.3], [-2.64, 5.61, 47.52], [0.75, 7.64, 46.24], [-5.52, 6.73, 45.56], [-2.92, 8.31, 45.26], [-3.57, 5.04, 43.91], [-0.97, 6.62, 43.61], [-7.19, 5.74, 42.94], [-3.78, 7.78, 41.65], [-4.37, 4.58, 40.98], [-0.16, 7.09, 40.68], [-6.32, 6.27, 39.32], [-2.11, 8.77, 39.03], [-2.7, 5.57, 38.36], [0.7, 7.62, 37.07], [-5.52, 6.73, 36.39], [-2.92, 8.31, 36.1], [-3.57, 5.04, 34.74], [-0.97, 6.62, 34.45], [-7.18, 5.73, 33.72], [-3.82, 7.72, 32.45], [-4.43, 4.56, 31.84], [-0.15, 7.09, 31.49], [-6.3, 6.28, 30.04], [-2.26, 8.7, 30.01], [-2.12, 5.7, 28.84]], "relaxed_positions_A": [[-6.13, 4.09, 6.83], [-8.18, 6.12, 7.91], [-8.17, 4.09, 9.41], [-6.13, 6.14, 9.41], [-6.13, 4.09, 10.89], [-8.18, 6.13, 11.96], [-6.13, 4.09, 14.1], [-8.18, 6.13, 15.14], [-8.18, 4.09, 16.63], [-6.13, 6.13, 16.63], [-6.13, 4.09, 18.11], [-8.18, 6.13, 19.15], [-6.13, 4.09, 21.29], [-8.2, 6.09, 22.44], [-7.98, 4.12, 23.86], [-6.12, 6.13, 23.95], [-6.37, 4.21, 25.59], [-7.14, 8.02, 28.01], [-6.13, 8.18, 6.83], [-8.18, 10.21, 7.91], [-8.17, 8.18, 9.41], [-6.13, 10.22, 9.41], [-6.13, 8.18, 10.89], [-8.18, 10.22, 11.96], [-6.13, 8.18, 14.1], [-8.18, 10.22, 15.14], [-8.18, 8.18, 16.63], [-6.13, 10.22, 16.63], [-6.13, 8.18, 18.11], [-8.18, 10.22, 19.15], [-6.13, 8.18, 21.29], [-8.15, 10.22, 22.36], [-8.18, 8.14, 23.98], [-6.16, 10.09, 23.74], [-6.07, 8.23, 25.12], [-8.17, 11.27, 27.6], [-2.04, 4.09, 6.83], [-4.09, 6.12, 7.91], [-4.09, 4.09, 9.41], [-2.04, 6.14, 9.41], [-2.04, 4.09, 10.89], [-4.09, 6.13, 11.96], [-2.04, 4.09, 14.1], [-4.09, 6.13, 15.14], [-4.09, 4.09, 16.63], [-2.04, 6.13, 16.63], [-2.04, 4.09, 18.11], [-4.09, 6.13, 19.15], [-2.04, 4.09, 21.29], [-4.11, 6.1, 22.23], [-4.04, 4.11, 23.68], [-2.08, 6.25, 23.82], [-2.06, 4.14, 25.05], [-4.11, 6.22, 26.69], [-2.04, 8.18, 6.83], [-4.09, 10.21, 7.91], [-4.09, 8.18, 9.41], [-6.13, 2.05, 9.41], [-2.04, 8.18, 10.89], [-4.09, 10.22, 11.96], [-2.04, 8.18, 14.1], [-4.09, 10.22, 15.14], [-4.09, 8.18, 16.63], [-2.04, 10.22, 16.63], [-2.04, 8.18, 18.11], [-4.09, 10.22, 19.15], [-2.04, 8.18, 21.29], [-4.09, 10.32, 22.42], [-4.06, 8.13, 23.85], [-2.02, 10.1, 23.8], [-2.06, 8.19, 25.21], [-4.19, 10.24, 26.28], [-10.21, 4.09, 6.83], [-0.01, 2.04, 7.91], [0.0, 0.01, 9.41], [-10.22, 6.14, 9.41], [-10.22, 4.09, 10.89], [0.0, 2.04, 11.96], [-10.22, 4.09, 14.1], [0.0, 2.04, 15.14], [0.0, 0.0, 16.63], [-10.22, 6.13, 16.63], [-10.22, 4.09, 18.11], [0.0, 2.04, 19.15], [-10.22, 4.09, 21.29], [0.08, 2.0, 22.42], [3.94, 8.12, 23.79], [-10.19, 6.27, 23.84], [-8.69, 5.53, 27.37], [-0.05, 2.14, 26.09], [-10.21, 8.18, 6.83], [-0.01, 6.12, 7.91], [0.0, 4.09, 9.41], [2.05, 6.14, 9.41], [2.04, 4.09, 10.89], [0.0, 6.13, 11.96], [2.04, 4.09, 14.1], [0.0, 6.13, 15.14], [0.0, 4.09, 16.63], [2.04, 6.13, 16.63], [2.04, 4.09, 18.11], [0.0, 6.13, 19.15], [2.04, 4.09, 21.29], [0.07, 6.11, 22.28], [-0.09, 4.12, 23.76], [2.05, 6.18, 23.86], [-10.16, 7.82, 25.56], [-0.26, 6.08, 26.51], [2.05, 8.18, 6.83], [-4.09, 2.04, 7.91], [0.0, 8.18, 9.41], [-2.04, 2.05, 9.41], [2.04, 8.18, 10.89], [-4.09, 2.04, 11.96], [2.04, 8.18, 14.1], [-4.09, 2.04, 15.14], [0.0, 8.18, 16.63], [-2.04, 2.04, 16.63], [2.04, 8.18, 18.11], [-4.09, 2.04, 19.15], [2.04, 8.18, 21.29], [-4.14, 2.06, 22.29], [0.01, 8.18, 23.92], [-2.14, 1.97, 23.86], [2.12, 8.09, 25.16], [-2.71, 2.9, 27.85], [-6.89, 11.67, 50.76], [-7.0, 8.73, 49.92], [-6.79, 3.12, 49.91], [-9.07, 10.35, 48.45], [-8.95, 4.71, 48.29], [-5.34, 9.72, 47.51], [-6.05, 3.57, 46.23], [-8.22, 10.84, 45.55], [-9.71, 4.25, 45.25], [-6.28, 9.15, 43.9], [-3.67, 10.73, 43.6], [2.37, 5.76, 42.93], [-10.58, 3.71, 41.64], [-7.08, 8.69, 40.97], [-6.95, 3.02, 40.67], [-9.03, 10.38, 39.31], [-8.9, 4.71, 39.02], [-5.4, 9.68, 38.35], [-6.09, 3.55, 37.06], [-8.22, 10.84, 36.38], [-9.71, 4.25, 36.09], [-6.28, 9.15, 34.73], [-3.67, 10.73, 34.44], [2.35, 5.74, 33.66], [-10.71, 3.68, 32.38], [-7.05, 8.68, 31.84], [-6.97, 3.0, 31.48], [-9.12, 10.18, 29.87], [-8.99, 4.7, 29.91], [-5.1, 9.86, 28.95], [-1.44, 3.5, 50.76], [-1.55, 0.55, 49.92], [-9.51, 7.21, 49.91], [-3.62, 2.17, 48.45], [0.59, 4.71, 48.29], [0.11, 1.55, 47.51], [-8.77, 7.66, 46.23], [-2.77, 2.67, 45.55], [-0.17, 4.25, 45.25], [-0.83, 0.98, 43.9], [-10.49, 6.64, 43.6], [-4.44, 1.67, 42.93], [-1.04, 3.71, 41.64], [2.46, 8.69, 40.97], [-9.68, 7.11, 40.67], [-3.58, 2.2, 39.31], [0.64, 4.71, 39.02], [0.05, 1.5, 38.35], [-8.81, 7.64, 37.06], [-2.77, 2.67, 36.38], [-0.17, 4.25, 36.09], [-0.83, 0.98, 34.73], [-10.49, 6.64, 34.44], [-4.48, 1.65, 33.73], [-1.13, 3.66, 32.45], [2.47, 8.66, 31.74], [-9.66, 7.11, 31.5], [-3.84, 2.1, 30.07], [0.61, 4.62, 30.16], [0.15, 1.69, 28.94], [-4.17, 7.59, 50.76], [-4.28, 4.64, 49.92], [0.03, 7.21, 49.91], [-6.35, 6.26, 48.45], [-2.14, 8.8, 48.29], [-2.62, 5.64, 47.51], [0.77, 7.66, 46.23], [-5.5, 6.76, 45.55], [-2.9, 8.33, 45.25], [-3.55, 5.06, 43.9], [-0.95, 6.64, 43.6], [-7.17, 5.76, 42.93], [-3.76, 7.8, 41.64], [-4.35, 4.6, 40.97], [-0.14, 7.11, 40.67], [-6.3, 6.29, 39.31], [-2.09, 8.79, 39.02], [-2.68, 5.59, 38.35], [0.72, 7.64, 37.06], [-5.5, 6.76, 36.38], [-2.9, 8.33, 36.09], [-3.55, 5.06, 34.73], [-0.95, 6.64, 34.44], [-7.16, 5.76, 33.73], [-3.83, 7.75, 32.47], [-4.41, 4.58, 31.81], [-0.15, 7.1, 31.5], [-6.3, 6.3, 29.99], [-2.25, 8.69, 30.04], [-2.1, 5.72, 28.8]], "largest_force_eV_per_A": 0.039}, "notes_on_the_results": {"warnings": ["The joined cell has next to no gap in r²SCAN, so the offsets depend on how the states there are filled.", "The joined cell has rearranged, moving an atom of Pb in PbClF by 3.0 Å, and another search could end elsewhere.", "The crystals have begun to react or mix, and the values include that. These atoms have lost at least half of their shortest bonds to their own crystal, and are bonded to the other: 2 Cl of PbClF (from Pb to Ca) and 1 Pb of PbClF (from F to Si).", "The comparison with measurements had no search of the whole zone, and took every spin–orbit shift from r²SCAN, so it doesn't test how the edges of PbClF are found here."]}, "run_times": ["structure search with the learned potential PET-MAD and D3 (216 atoms): 751 s on 16 vCPUs (AMD EPYC).", "r²SCAN+rVV10 potentials and edges of a bulk crystal in our DFT code, 2 runs (6 to 12 atoms): 6 s each on 16 vCPUs (AMD EPYC).", "HSE06 band edges of a bulk crystal in our DFT code, 2 runs (6 to 12 atoms): 7 to 9 s each on 16 vCPUs (AMD EPYC).", "r²SCAN+rVV10 relaxation of a slab in our DFT code, 3 runs (90 to 216 atoms): 83 to 1,575 s each on 16 vCPUs (Intel Xeon).", "r²SCAN+rVV10 single point of a slab in our DFT code (216 atoms): 215 s on 60 vCPUs (Intel Xeon).", "r²SCAN+rVV10 single point of a slab in our DFT code, 2 runs (90 to 126 atoms): 109 to 216 s each on 16 vCPUs (Intel Xeon).", "HSE06 band edges of PbClF, at listed points and over the zone, in our DFT code (6 atoms): 9 s on 16 vCPUs (AMD EPYC).", "HSE06 band edges of PbClF over the zone, without and with spin–orbit coupling, each started from r²SCAN, in our DFT code (6 atoms): 44 s on 16 vCPUs (Intel Xeon).", "HSE06 band edges of SrCaSi, at listed points and over the zone, in our DFT code (12 atoms): 18 s on 16 vCPUs (AMD EPYC)."]}